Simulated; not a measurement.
{"material": "Cmce CoGe₂(110) on P6₃mc ZnO(10-10)", "family": "metals on semiconductors and insulators", "design": {"substrate": "ZnO", "film": "CoGe2", "fit": 1}, "method": "One abrupt interface between two stoichiometric slabs in vacuum, at 0 K, with the film strained to the substrate. Indices are on the axes of each space group's standard setting. Each crystal was relaxed beforehand in r²SCAN+rVV10 in VASP. The learned potential PET-MAD ranked its faces and endings, and with D3 chose the arrangement, and but for magnetic metals and some other magnets set the film's thinning and inner displacements and each slab's far face, which DFT holds as they are. r²SCAN+rVV10 in our DFT code (PAW, 480 eV, dipole correction) relaxed up to 6 Å on each side of the interface, and the same atoms of each slab alone, for up to three pairs of endings. The values are those of the pair with the highest work of separation less the cost of its two cuts, which is the potential's less what the bare slabs gain in DFT. Band edges are those of the unstrained bulk crystals in HSE06, plus any spin–orbit shift from r²SCAN in VASP, lined up by the atoms' potentials in each slab's middle, and followed to the interface along any field there.", "check_against_measurements": {"summary": "The barriers were compared with published measurements on 249 pairs, whatever face was measured and with a pair's two barriers related by its measured gap, and were 0.45 eV off for electrons and 0.53 for holes (root mean square), with the largest misses on wide gaps. Their differences between two substrates under one metal beat predicting none, though for electrons only narrowly without the gaps of over 5 eV, but those between two metals on one substrate didn't: they were 0.44 eV off against 0.38, though 70% of those measured at 0.2 eV or more had the right sign. The works were compared with those of 62 pairs, mostly from liquid drops on ceramics or glass and then raised by 28% (the median by which the solid metals' calculated surface energies exceed their liquids' measured surface tensions), and were 0.76 J/m² too high on average, most of all on nitrides, SiC and diamond, and their differences were worse than predicting none (1.04 against 0.54 J/m²). The dipole is unchecked. Where two metals' barriers were calculated to differ by 0.65 eV or more, the measured difference was typically a third of that, so a ranking of metals is the calculation's, and may not hold in real contacts. The 25 electron barriers that were calculated at 0.6 eV or less, with 1.5 eV or more for holes, were 0.5 eV too low on average. About a fifth of the library was added after this comparison: most of its magnets, ordered alloys and semimetals, every crystal of over 24 atoms, and those with Pr, Nd or a noble gas. Eleven electron barriers with those metals, seven of them Cr's, were then 0.77 eV off, or 0.43 without Cr on BN, which was 2.2 eV too low. Three more were stopped unfinished.", "properties": {"electron barrier": {"bar": "missed, with an error in a change of substrate of 0.63 eV, against a bar of 0.40 and 1.31 for predicting no change", "least_change_taken_as_resolved": "0.65 eV"}, "hole barrier": {"bar": "missed, with an error in a change of substrate of 0.80 eV, against a bar of 0.40 and 1.71 for predicting no change", "least_change_taken_as_resolved": "0.8 eV"}}, "failed": {"a barrier's change between two metals on one substrate": "an error of 0.44 eV, against a bar of 0.40 and 0.38 for predicting no change", "work of separation": "an error in a change of 1.04 J/m², against a bar of 0.45 and 0.54 for predicting no change"}}, "known_limit": "Against measurements of liquid metals on crystals with a gap, this method's works of separation did worse than predicting no change. They are those of ideal, clean faces, and can be many times the measured ones, above all on diamond, SiC and nitrides.", "warnings": ["Nothing tests how far the two crystals would react in time, or whether this interface could be grown. Other faces, endings or oxygen contents can give very different values."], "caution": "Some of these results are doubtful; see the notes after them.", "substrate": {"formula": "ZnO", "space_group": "P6_3mc", "lattice_lengths_A": [3.232, 3.232, 5.202], "face": "(10-10)", "cells_in_the_ending": 1, "outer_planes_before_relaxing": "ZnO, ZnO at 0.9 Å, ZnO at 2.8 Å", "on_the_relaxed_bare_face": "each element's outermost atom lies at a depth of 0.0 Å for O and 0.3 Å for Zn", "hse06_gap_eV": 2.52, "r2scan_rvv10_gap_without_spin_orbit_coupling_eV": 1.19, "spin_orbit_coupling_included": true, "bare_ionisation_energy_eV": 7.07, "bare_electron_affinity_eV": 4.55}, "film": {"formula": "CoGe2", "space_group": "Cmce", "lattice_lengths_A": [10.748, 5.582, 5.584], "face": "(110)", "cells_in_the_ending": 1, "outer_planes_before_relaxing": "CoGe, Ge₂ at 0.8 Å, CoGe at 1.5 Å, CoGe at 2.6 Å", "on_the_relaxed_bare_face": "each element's outermost atom lies at a depth of 0.0 Å for Ge and 0.4 Å for Co", "note": "The lattice lengths are the unstrained crystal's, and the bare levels the strained film's.", "bare_work_function_eV": 4.7}, "fit": "2 cells of CoGe₂(110) on 4 of ZnO(10-10), with [1-10] along [1-21-3], in 67.3 Å² and 188 atoms; the film is strained by +3.2% and −3.6% in the plane and +0.5% along its normal", "values": {"electron_barrier_eV": 0.12, "hole_barrier_eV": 2.41, "work_of_separation_J_per_m2": 1.4, "shortest_distance_across_A": 1.87, "interface_dipole_eV": 0.04}, "standard_errors": {"electron_barrier_eV": 0.2, "hole_barrier_eV": 0.2, "interface_dipole_eV": 0.2}, "definitions": {"electron_barrier_eV": "The substrate's conduction edge less the Fermi level.", "hole_barrier_eV": "The Fermi level less the substrate's valence edge.", "work_of_separation_J_per_m2": "The energy to part the interface into two relaxed slabs, with the film still strained.", "shortest_distance_across_A": "The shortest distance between an atom of the substrate and one of the film.", "interface_dipole_eV": "How far joining raises the film's levels against the substrate's, from where a common vacuum level puts them.", "standard_errors": "Rough allowances for tied endings, a field in a slab, charge in r²SCAN's bands or a semimetal's gap on the k-mesh. They aren't statistical, and leave out the method's own error."}, "search": ["the learned potential PET-MAD, with D3's dispersion, relaxed 48 placings of 3 pairs of endings, and has a work of separation of 1.40 J/m² for this one", "ZnO ends, before relaxing and in one cell of its face, in ZnO, ZnO at 0.9 Å, ZnO at 2.8 Å", "CoGe₂ ends, before relaxing and in one cell of its face, in CoGe, Ge₂ at 0.8 Å, CoGe at 1.5 Å, CoGe at 2.6 Å"], "other_endings": ["in the same DFT with CoGe₂ ending in Co, Ge₂ at 0.6 Å, CoGe at 1.3 Å, CoGe at 2.4 Å, which ranks 0.08 J/m² behind: electron barrier 0.04 eV, hole barrier 2.48 eV, dipole +0.02 eV and work of separation 1.45 J/m², with a bare work function of 4.61 eV for CoGe₂ and Co–O nearest across (its joined cell's furthest atom, of Co, moved 1.45 Å; less sure, for charge in r²SCAN's own bands, a rearranged joined cell and a rearranged bare slab)", "in the same DFT with CoGe₂ ending in Ge, CoGe at 1.0 Å, Ge₂ at 1.7 Å, CoGe at 2.4 Å, which ranks 0.55 J/m² behind: electron barrier 0.08 eV, hole barrier 2.44 eV, dipole +0.02 eV and work of separation 0.98 J/m², with a bare work function of 4.64 eV for CoGe₂ and Ge–O nearest across (its joined cell's furthest atom, of Ge, moved 0.73 Å; less sure, for charge in r²SCAN's own bands)"], "bonding": "shortest distance across 1.87 Å (Ge–O, the film's atom first); contacts within 1.17 times their covalent radii and 0.7 Å of both atoms' shortest: Ge–O 3.0 per nm² at 1.87–1.92 Å, Co–O 1.5 per nm² at 1.96 Å, Ge–Zn 4.5 per nm² at 2.50–2.60 Å, Co–Zn 4.5 per nm² at 2.60–2.64 Å", "structure": {"cell_A": [[3.232, 5.202, 0.0], [-9.696, 5.202, 0.0], [0.0, 0.0, 48.0]], "symbols": "Zn O Zn O Zn O Zn O Zn O Zn O Zn O Zn O Zn O Zn O Zn O Zn O Zn O Zn O Zn O Zn O Zn O Zn O Zn O Zn O Zn O Zn O Zn O Zn O Zn O Zn O Zn O Zn O Zn O Zn O Zn O Zn O Zn O Zn O Zn O Zn O Zn O Zn O Zn O Zn O Zn O Zn O Zn O Zn O Zn O Zn O Zn O Zn O Zn O Zn O Zn O Zn O Zn O Zn O Zn O Zn O Zn O Zn O Zn O Zn O Zn O Zn O Zn O Zn O Ge Co Ge Ge Co Ge Ge Co Ge Ge Co Ge Ge Co Ge Ge Co Ge Ge Co Ge Ge Co Ge Ge Co Ge Ge Co Ge Ge Co Ge Ge Co Ge Ge Co Ge Ge Co Ge Ge Co Ge Ge Co Ge Ge Co Ge Ge Co Ge Ge Co Ge Ge Co Ge", "substrate_atoms": 128, "positions_from_the_learned_potential_A": [[-4.86, 5.03, 7.47], [-4.85, 8.42, 7.15], [-3.23, 7.81, 7.95], [-3.24, 5.85, 8.07], [-3.23, 5.19, 9.98], [-3.23, 8.44, 9.9], [-4.85, 7.83, 10.82], [-4.85, 5.85, 10.85], [-4.85, 5.2, 12.71], [-4.85, 8.43, 12.71], [-3.23, 7.8, 13.64], [-3.23, 5.83, 13.64], [-3.23, 5.2, 15.51], [-3.23, 8.43, 15.51], [-4.85, 7.8, 16.44], [-4.85, 5.83, 16.44], [-4.85, 5.2, 18.31], [-4.85, 8.43, 18.31], [-3.23, 7.8, 19.24], [-3.23, 5.83, 19.24], [-3.23, 5.2, 21.1], [-3.23, 8.43, 21.1], [-4.85, 7.8, 22.04], [-4.85, 5.83, 22.04], [-4.85, 5.19, 23.88], [-4.85, 8.41, 23.92], [-6.45, 7.77, 24.86], [-6.46, 5.8, 24.81], [-3.26, 5.21, 26.61], [-3.22, 8.44, 26.74], [-4.8, 7.83, 27.77], [-4.85, 5.83, 27.54], [-1.62, 5.03, 7.47], [-4.85, 3.22, 7.15], [-3.23, 2.61, 7.95], [-0.01, 5.85, 8.07], [-0.0, 5.19, 9.98], [-3.23, 3.23, 9.9], [-4.85, 2.62, 10.82], [-1.62, 5.85, 10.85], [-1.62, 5.2, 12.71], [-4.85, 3.23, 12.71], [-3.23, 2.6, 13.64], [-0.0, 5.83, 13.64], [-0.0, 5.2, 15.51], [-3.23, 3.23, 15.51], [-4.85, 2.6, 16.44], [-1.62, 5.83, 16.44], [-1.62, 5.2, 18.31], [-4.85, 3.23, 18.31], [-3.23, 2.6, 19.24], [-0.0, 5.83, 19.24], [-0.0, 5.2, 21.1], [-3.23, 3.23, 21.1], [-4.85, 2.6, 22.04], [-1.62, 5.83, 22.04], [-1.61, 5.2, 23.88], [-4.83, 3.22, 23.93], [-3.24, 7.82, 24.84], [-3.23, 5.84, 24.8], [-0.1, 5.15, 26.7], [-3.1, 3.24, 26.7], [-4.76, 2.8, 27.54], [-1.71, 5.98, 27.63], [-8.09, 5.03, 7.47], [1.61, 3.22, 7.15], [-6.47, 7.81, 7.95], [-6.47, 5.85, 8.07], [-6.47, 5.19, 9.98], [-6.47, 8.44, 9.9], [1.62, 2.62, 10.82], [-8.08, 5.85, 10.85], [-8.08, 5.2, 12.71], [1.62, 3.23, 12.71], [-6.46, 7.8, 13.64], [-6.46, 5.83, 13.64], [-6.46, 5.2, 15.51], [-6.46, 8.43, 15.51], [1.62, 2.6, 16.44], [-8.08, 5.83, 16.44], [-8.08, 5.2, 18.31], [1.62, 3.23, 18.31], [-6.46, 7.8, 19.24], [-6.46, 5.83, 19.24], [-6.46, 5.2, 21.1], [-6.46, 8.43, 21.1], [1.62, 2.6, 22.04], [-8.08, 5.83, 22.04], [-8.07, 5.19, 23.87], [1.63, 3.21, 23.92], [0.0, 2.57, 24.8], [-0.01, 0.6, 24.79], [-6.49, 5.23, 26.68], [-6.42, 8.35, 26.76], [-8.12, 7.7, 27.71], [-8.08, 5.8, 27.57], [1.61, 5.03, 7.47], [-1.62, 3.22, 7.15], [-0.0, 2.61, 7.95], [-0.01, 0.64, 8.07], [-6.47, 10.4, 9.98], [-0.0, 3.23, 9.9], [-1.62, 2.62, 10.82], [1.61, 5.85, 10.85], [1.62, 5.2, 12.71], [-1.62, 3.23, 12.71], [-0.0, 2.6, 13.64], [-0.0, 0.63, 13.64], [-0.0, 0.0, 15.51], [-0.0, 3.23, 15.51], [-1.62, 2.6, 16.44], [1.62, 5.83, 16.44], [1.62, 5.2, 18.31], [-1.62, 3.23, 18.31], [-0.0, 2.6, 19.24], [-0.0, 0.63, 19.24], [-0.0, 0.0, 21.1], [-0.0, 3.23, 21.1], [-1.62, 2.6, 22.04], [1.62, 5.83, 22.04], [1.59, 5.18, 23.89], [-1.61, 3.23, 23.9], [-3.2, 2.58, 24.81], [-0.02, 5.82, 24.87], [-6.36, 10.32, 26.6], [-0.03, 3.19, 26.66], [-1.53, 2.57, 27.75], [1.62, 5.71, 27.52], [-0.43, 5.68, 40.85], [-1.48, 1.06, 40.39], [0.71, 1.9, 39.98], [-1.75, 3.36, 40.13], [0.54, 4.16, 39.38], [-6.77, 9.71, 39.43], [0.81, 6.3, 38.3], [-8.15, 5.86, 38.06], [1.4, 2.97, 37.53], [-1.07, 4.2, 37.61], [-6.09, 9.1, 37.01], [-0.47, 0.93, 36.76], [-2.63, 2.65, 35.86], [-0.17, 3.06, 35.67], [2.05, 4.04, 35.1], [-0.35, 5.38, 35.06], [-1.35, 1.14, 34.52], [-8.6, 6.76, 34.25], [-1.07, 3.28, 33.41], [-6.72, 8.11, 33.13], [2.78, 5.23, 32.58], [0.25, 6.52, 32.75], [-7.9, 6.19, 31.94], [0.92, 3.19, 31.92], [-1.24, 4.83, 30.89], [1.04, 5.33, 30.99], [0.28, 0.93, 30.09], [-2.11, 2.36, 30.22], [0.09, 3.22, 29.75], [1.84, 4.6, 29.03], [-5.28, 8.29, 40.85], [-6.33, 3.66, 40.39], [-4.14, 4.5, 39.98], [-6.6, 5.96, 40.13], [-4.3, 6.77, 39.38], [-1.93, 7.11, 39.43], [-4.04, 8.9, 38.3], [-3.3, 3.26, 38.06], [-3.45, 5.57, 37.53], [-5.92, 6.8, 37.61], [-1.25, 6.5, 37.01], [-5.32, 3.53, 36.76], [-7.47, 5.25, 35.86], [-5.01, 5.67, 35.67], [-2.8, 6.64, 35.1], [-5.2, 7.98, 35.06], [-6.22, 3.75, 34.44], [-3.77, 4.16, 34.27], [-5.92, 5.88, 33.38], [-1.94, 5.53, 33.15], [-2.13, 7.81, 32.5], [-4.52, 9.07, 32.55], [-3.1, 3.57, 32.05], [-3.99, 5.75, 31.8], [-6.02, 7.37, 30.84], [-3.7, 7.89, 30.58], [-4.55, 3.54, 30.05], [-6.97, 4.92, 30.02], [-4.8, 5.85, 29.5], [-2.48, 6.21, 29.37]], "relaxed_positions_A": [[-4.86, 5.03, 7.47], [-4.85, 8.42, 7.15], [-3.23, 7.81, 7.95], [-3.24, 5.85, 8.07], [-3.23, 5.19, 9.98], [-3.23, 8.44, 9.9], [-4.85, 7.83, 10.82], [-4.85, 5.85, 10.85], [-4.85, 5.2, 12.71], [-4.85, 8.43, 12.71], [-3.23, 7.8, 13.64], [-3.23, 5.83, 13.64], [-3.23, 5.2, 15.51], [-3.23, 8.43, 15.51], [-4.85, 7.8, 16.44], [-4.85, 5.83, 16.44], [-4.85, 5.2, 18.31], [-4.85, 8.43, 18.31], [-3.23, 7.8, 19.24], [-3.23, 5.83, 19.24], [-3.23, 5.2, 21.1], [-3.23, 8.43, 21.1], [-4.85, 7.8, 22.04], [-4.85, 5.83, 22.04], [-4.85, 5.2, 23.89], [-4.85, 8.42, 23.92], [-6.45, 7.78, 24.89], [-6.46, 5.82, 24.8], [-3.26, 5.23, 26.62], [-3.22, 8.46, 26.75], [-4.79, 7.84, 27.82], [-4.86, 5.84, 27.56], [-1.62, 5.03, 7.47], [-4.85, 3.22, 7.15], [-3.23, 2.61, 7.95], [-0.01, 5.85, 8.07], [-0.0, 5.19, 9.98], [-3.23, 3.23, 9.9], [-4.85, 2.62, 10.82], [-1.62, 5.85, 10.85], [-1.62, 5.2, 12.71], [-4.85, 3.23, 12.71], [-3.23, 2.6, 13.64], [0.0, 5.83, 13.64], [0.0, 5.2, 15.51], [-3.23, 3.23, 15.51], [-4.85, 2.6, 16.44], [-1.62, 5.83, 16.44], [-1.62, 5.2, 18.31], [-4.85, 3.23, 18.31], [-3.23, 2.6, 19.24], [0.0, 5.83, 19.24], [0.0, 5.2, 21.1], [-3.23, 3.23, 21.1], [-4.85, 2.6, 22.04], [-1.62, 5.83, 22.04], [-1.62, 5.2, 23.88], [-4.84, 3.22, 23.92], [-3.24, 7.83, 24.87], [-3.23, 5.86, 24.79], [-0.14, 5.18, 26.7], [-3.1, 3.26, 26.7], [-4.75, 2.85, 27.59], [-1.73, 6.02, 27.63], [-8.09, 5.03, 7.47], [1.61, 3.22, 7.15], [-6.47, 7.81, 7.95], [-6.47, 5.85, 8.07], [-6.47, 5.19, 9.98], [-6.47, 8.44, 9.9], [1.62, 2.62, 10.82], [-8.08, 5.85, 10.85], [-8.08, 5.2, 12.71], [1.62, 3.23, 12.71], [-6.46, 7.8, 13.64], [-6.46, 5.83, 13.64], [-6.46, 5.2, 15.51], [-6.46, 8.43, 15.51], [1.62, 2.6, 16.44], [-8.08, 5.83, 16.44], [-8.08, 5.2, 18.31], [1.62, 3.23, 18.31], [-6.46, 7.8, 19.24], [-6.46, 5.83, 19.24], [-6.46, 5.2, 21.1], [-6.46, 8.43, 21.1], [1.62, 2.6, 22.04], [-8.08, 5.83, 22.04], [-8.07, 5.19, 23.88], [1.64, 3.21, 23.92], [-0.0, 2.57, 24.8], [-0.02, 0.6, 24.76], [-6.5, 5.25, 26.69], [-6.4, 8.37, 26.78], [-8.12, 7.75, 27.7], [-8.1, 5.87, 27.49], [1.61, 5.03, 7.47], [-1.62, 3.22, 7.15], [-0.0, 2.61, 7.95], [-0.01, 0.64, 8.07], [-6.47, 10.4, 9.98], [-0.0, 3.23, 9.9], [-1.62, 2.62, 10.82], [1.61, 5.85, 10.85], [1.62, 5.2, 12.71], [-1.62, 3.23, 12.71], [0.0, 2.6, 13.64], [0.0, 0.63, 13.64], [0.0, 0.0, 15.51], [0.0, 3.23, 15.51], [-1.62, 2.6, 16.44], [1.62, 5.83, 16.44], [1.62, 5.2, 18.31], [-1.62, 3.23, 18.31], [0.0, 2.6, 19.24], [0.0, 0.63, 19.24], [0.0, 0.0, 21.1], [0.0, 3.23, 21.1], [-1.62, 2.6, 22.04], [1.62, 5.83, 22.04], [1.58, 5.18, 23.9], [-1.62, 3.24, 23.88], [-3.2, 2.6, 24.83], [-0.03, 5.84, 24.85], [-6.38, 10.35, 26.59], [-0.05, 3.23, 26.62], [-1.51, 2.61, 27.76], [1.6, 5.75, 27.48], [-0.41, 5.68, 40.89], [-1.46, 1.06, 40.43], [0.73, 1.9, 40.01], [-1.72, 3.35, 40.17], [0.57, 4.16, 39.41], [-6.75, 9.71, 39.46], [0.84, 6.29, 38.34], [-8.13, 5.86, 38.1], [1.42, 2.97, 37.56], [-1.05, 4.2, 37.64], [-6.07, 9.1, 37.05], [-0.45, 0.93, 36.8], [-2.6, 2.65, 35.9], [-0.14, 3.06, 35.7], [2.07, 4.04, 35.14], [-0.33, 5.38, 35.09], [-1.32, 1.14, 34.56], [-8.58, 6.74, 34.29], [-1.03, 3.27, 33.42], [-6.7, 8.09, 33.16], [2.79, 5.21, 32.62], [0.27, 6.51, 32.79], [-7.89, 6.15, 32.0], [0.95, 3.15, 31.92], [-1.23, 4.79, 30.88], [1.05, 5.3, 31.01], [0.31, 0.92, 30.1], [-2.09, 2.32, 30.23], [0.09, 3.21, 29.74], [1.75, 4.67, 29.0], [-5.26, 8.28, 40.89], [-6.31, 3.66, 40.43], [-4.12, 4.5, 40.01], [-6.57, 5.96, 40.17], [-4.28, 6.76, 39.41], [-1.9, 7.11, 39.46], [-4.01, 8.89, 38.34], [-3.28, 3.26, 38.1], [-3.42, 5.57, 37.56], [-5.9, 6.8, 37.64], [-1.22, 6.5, 37.05], [-5.29, 3.53, 36.8], [-7.45, 5.25, 35.9], [-4.99, 5.66, 35.7], [-2.78, 6.64, 35.14], [-5.18, 7.98, 35.09], [-6.17, 3.73, 34.49], [-3.75, 4.15, 34.3], [-5.9, 5.86, 33.4], [-1.95, 5.49, 33.16], [-2.12, 7.78, 32.53], [-4.5, 9.04, 32.59], [-3.08, 3.55, 32.04], [-3.99, 5.73, 31.83], [-6.05, 7.34, 30.83], [-3.71, 7.84, 30.59], [-4.57, 3.53, 30.09], [-7.01, 4.88, 30.07], [-4.83, 5.81, 29.52], [-2.5, 6.19, 29.38]], "largest_force_eV_per_A": 0.039}, "notes_on_the_results": {"warnings": ["The Fermi level has reached r²SCAN's own conduction band, whose carriers hold it back, so the barriers are less sure. The edges are read just behind the relaxed atoms.", "The joined cell has rearranged, moving an atom of Ge in CoGe₂ by 1.2 Å, and another search could end elsewhere."]}, "run_times": ["structure search with the learned potential PET-MAD and D3 (188 atoms): 629 s on 16 vCPUs (AMD EPYC).", "r²SCAN+rVV10 potentials and edges of a bulk crystal in our DFT code (4 atoms): 4 s on 16 vCPUs (AMD EPYC).", "HSE06 band edges of a bulk crystal in our DFT code (4 atoms): 13 s on 16 vCPUs (Intel Xeon).", "r²SCAN+rVV10 relaxation of a slab in our DFT code, 7 runs (60 to 188 atoms): 56 to 860 s each on 16 vCPUs (AMD EPYC, Intel Xeon).", "r²SCAN+rVV10 single point of a slab in our DFT code, 3 runs (188 atoms): 313 to 517 s each on 60 vCPUs (AMD EPYC, Intel Xeon).", "r²SCAN+rVV10 single point of a slab in our DFT code, 4 runs (60 to 128 atoms): 107 to 207 s each on 16 vCPUs (AMD EPYC, Intel Xeon)."]}